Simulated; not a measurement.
{"property": "binding of a point defect to a dislocation", "host": "Zr", "host_structure": "hcp", "dislocation": "prismatic ⟨a⟩ edge dislocation", "burgers_vector": "1/3⟨11-20⟩, 3.18 Å long", "line": "[0001]", "glide_plane": "{1-100}", "defect": "interstitial H", "series": ["Interstitials at the prismatic ⟨a⟩ edge dislocation in Zr, by defect", "Interstitial H at the dislocations of Zr, by dislocation", "Interstitial H at the prismatic ⟨a⟩ edge dislocation in hcp elements, by host"], "definition": "The defect's energy in the perfect crystal less that at its best place found at the core, each over the same cell without it, so that a positive value means attraction. The defect is defined by the atoms added and removed, and may take any shape.", "cell": "A periodic cell of 648 atoms, 10.2 Å long along the line, has two straight dislocations of opposite sign. Each lies 25 Å from the nearest other, and the cell was strained to cancel its mean normal stresses across the line, which leaves shear stresses of up to 0.1 GPa. Like dislocations repeat every 43 Å on a glide plane, which makes a split or spread core narrower than a lone one. One dislocation takes the defect.", "method": "Plane-wave PAW DFT in our DFT code, at 0 K, with no vibrations or spin–orbit coupling. Every run has a cutoff of 330 eV (the middle of its fade, and below the program's default for many elements) and Gaussian smearing of 0.25 eV. PBEsol relaxed the structures, at its own lattice. The values in r²SCAN and RPBE are single points on those, scaled to each one's own volume. Each supercell's energy follows our DFT code's search for lower electronic states, magnetic ones included. The reference is a perfect supercell of 256 atoms with the same length along the line. Forces are under 0.02 eV/Å, with the atoms over 13 Å across the line from the defect held, on a 1×1×2 k-mesh that is shifted by a quarter step. Half-shifted meshes of 2×2×6 and 3×3×6 in the two cells, run from the same moments with no new search, change PBEsol's binding by -0.01 eV, which is added to each method's value. They also decide between places within 0.08 eV.", "search": "At the core the learned potential PET-MAD made 72 relaxations, from unlike hollows and other places and from random leaps. DFT relaxed 4 structures: the lowest of those. The perfect crystal was searched likewise, with 2 in DFT.", "known_errors": "This kind of calculation narrowly missed its check against measurements. r²SCAN gave 9 of 13 bindings within a factor of 1.5 (median error 18%), while H in Al, N in Fe, O in Ta and Ag in Al were 36 to 70% too weak. Differences between like cases had 13 of 16 signs right, but a median error of 53%, where 50% was allowed. That covers only the hosts Al, Fe, Ni, Cu, Ag, Ta and W. In a test with embedded-atom potentials, this cell bound a vacancy 27% more strongly in Mg and 57% more strongly in Zr than a cell over twice as wide. In 5 DFT repeats, a line at least half as long again changed the binding by 0.015 eV (3%) on average. In 11 random cases, a search twice as wide and from another seed changed none by over 0.03 eV (3%). On nine bindings in Al, Cu, Mo and W, eight of them in smaller cells, r²SCAN in VASP differed by 0.012 eV (2%) on average, and by at most 0.035 eV (9%). On 27 in Al, Nb and Ta it differed by 0.029 eV (4%) on average, and most for Fe, whose moments differed too: by 0.12 eV (14%) in Ta, and by 0.23 eV in Nb, where our DFT code found no binding. In 58 tests of r²SCAN, PBEsol and RPBE on small cells, these settings gave forces within 0.5% of those at 600 eV with the default cores.", "binding_energy_eV": {"PBEsol": 0.22, "r²SCAN": 0.2, "RPBE": 0.2}, "agreement": "All find attraction. They span 0.02 eV, or 10% of their mean size.", "by_place": {"about": "PBEsol's binding at each unlike place that it relaxed, on the relaxations' mesh, plus the finer meshes' change of the best place's binding. So the other rows can be 0.1 eV off.", "columns": ["x from the core's middle (Å)", "y", "the clean site's volume (% over the crystal's)", "nearest atoms", "binding (eV)"], "rows": [[2.7, 2.4, 4.2, "4 Zr at 2.03–2.08 Å", 0.22], [-0.5, 0.0, 1.7, "5 Zr at 2.14–2.29 Å", 0.21], [7.9, 1.8, 2.2, "4 Zr at 2.02–2.06 Å", 0.21], [2.4, -0.1, 1.7, "4 Zr at 2.09–2.10 Å", 0.19]]}, "structures_in_PBEsol": {"about": "Of the main states. Atoms are given in Å from the guest, with z along the line, and at the core y normal to {1-100}. The crystal's nearest neighbours are 3.17 Å apart. An interstitial's clean site is the six nearest atoms of the clean cell. A Löwdin charge depends on its basis, and suits only a comparison of the two places.", "clean_core": {"atoms_unlike_the_crystal's_by_common_neighbour_analysis_in_5.12_ang_of_line": {"other": 16}}, "at_the_core": {"ang_from_the_core's_middle": 3.6, "side": "away from the extra half-plane (stretched)", "clean_site's_Voronoi_volume_percent_over_the_crystal's": 4.2, "nearest_atoms": "4 Zr at 2.03–2.08 Å", "host_atoms_that_moved_over_0.3_bonds": 0, "Lowdin_charge_e": -0.16, "moment_added_to_the_cell_muB": 0.0, "atoms": ["H 0.00 0.00 0.00", "Zr 1.74 -0.88 -0.57", "Zr 0.00 1.96 -0.58", "Zr -1.72 -0.97 -0.55", "Zr 0.04 0.19 2.07", "Zr 0.04 0.21 -3.15", "Zr -0.32 -2.62 2.07", "Zr -1.65 2.82 2.02", "Zr 1.68 2.81 2.01", "Zr -3.32 1.91 -0.53", "Zr -3.32 0.20 2.03", "Zr 3.35 1.99 -0.54", "Zr 3.45 0.19 2.02", "Zr -0.32 -2.59 -3.08", "Zr 1.15 -3.84 -0.53", "Zr 2.62 -2.61 2.02", "Zr -1.79 -3.95 -0.54", "Zr -1.67 2.84 -3.10", "Zr 1.70 2.83 -3.10", "Zr -3.32 0.20 -3.09", "Zr 3.44 0.20 -3.10", "Zr -3.26 -2.61 2.02"]}, "in_the_perfect_crystal": {"nearest_atoms": "4 Zr at 2.00–2.02 Å", "host_atoms_that_moved_over_0.3_bonds": 0, "Lowdin_charge_e": -0.14, "moment_added_to_the_cell_muB": 0.0, "atoms": ["H 0.00 0.00 0.00", "Zr -1.64 -0.95 0.65", "Zr 0.00 1.89 0.65", "Zr 1.64 -0.95 0.65", "Zr 0.00 0.00 -2.02", "Zr 0.00 0.00 3.21", "Zr 3.19 1.84 0.61", "Zr -3.19 1.84 0.61", "Zr 0.00 -3.68 0.61", "Zr -3.19 -0.01 -1.96", "Zr -1.60 -2.76 -1.96", "Zr -1.58 2.77 -1.95", "Zr 1.61 -2.76 -1.95", "Zr 1.59 2.77 -1.95", "Zr 3.19 -0.01 -1.95", "Zr -3.20 0.01 3.17", "Zr -1.59 -2.77 3.17", "Zr 1.60 -2.77 3.18", "Zr 3.20 0.01 3.18", "Zr -1.60 2.77 3.18", "Zr 1.61 2.77 3.18"]}}, "run_times": ["PBEsol relaxation of the host alone in the dipole's cell, with a search for lower electronic states, in our DFT code (648 atoms): 279 s on one H100.", "a search of a defect's sites and shapes, with the learned potential PET-MAD, 2 runs (256 to 648 atoms): 146 to 162 s each on 16 vCPUs (AMD EPYC, Intel Xeon).", "PBEsol relaxation of the defect in the dipole's cell, with a search for lower electronic states, in our DFT code, 4 runs (649 atoms): 218 to 224 s each on one H100.", "PBEsol single point of the host alone in the dipole's cell, on a finer mesh, in our DFT code (648 atoms): 116 s on one H100.", "PBEsol single point of the defect in the dipole's cell, on a finer mesh, in our DFT code, 3 runs (649 atoms): 118 to 127 s each on one H100.", "r²SCAN single point of the defect in the dipole's cell, with a search for lower electronic states, in our DFT code (649 atoms): 465 s on one H100.", "r²SCAN single point of the host alone in the dipole's cell, with a search for lower electronic states, in our DFT code (648 atoms): 447 s on one H100.", "RPBE single point of the defect in the dipole's cell, with a search for lower electronic states, in our DFT code (649 atoms): 205 s on one H100.", "RPBE single point of the host alone in the dipole's cell, with a search for lower electronic states, in our DFT code (648 atoms): 210 s on one H100.", "PBEsol relaxation of the host alone in the perfect supercell, with a search for lower electronic states, in our DFT code (256 atoms): 39 s on one H100.", "PBEsol relaxation of the defect in the perfect supercell, with a search for lower electronic states, in our DFT code, 2 runs (257 atoms): 43 s each on one H100.", "PBEsol single point of the host alone in the perfect supercell, on a finer mesh, in our DFT code (256 atoms): 26 s on one H100.", "PBEsol single point of the defect in the perfect supercell, on a finer mesh, in our DFT code, 2 runs (257 atoms): 28 s each on one H100.", "r²SCAN single point of the defect in the perfect supercell, with a search for lower electronic states, in our DFT code (257 atoms): 66 s on one H100.", "r²SCAN single point of the host alone in the perfect supercell, with a search for lower electronic states, in our DFT code (256 atoms): 64 s on one H100.", "RPBE single point of the defect in the perfect supercell, with a search for lower electronic states, in our DFT code (257 atoms): 40 s on one H100.", "RPBE single point of the host alone in the perfect supercell, with a search for lower electronic states, in our DFT code (256 atoms): 40 s on one H100."]}